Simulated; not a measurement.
{"series": "Paramagnetic pairs with Li on a site of Ga in β-Ga₂O₃, at the charge +1", "what_changes": "its partner (a small v is a vacancy)", "about": "These values are gathered from the members' own records, and the series may have further members that aren't given here. A pair of members is compared in the methods that have both. The methods disagree on it if two put it in opposite orders, each by more than any stated margin, and it's otherwise too close to tell if one is within that margin. Signs are counted likewise. A percentage is null where the mean size is within the margin. Agreement between methods doesn't show that they're right.", "quantities": [{"quantity": "the principal hyperfine coupling of ⁶⁹Ga, for the shell and along the axis where it's largest in HSE06, in MHz", "methods_and_checks": ["These are calculated by DFT in VASP, in HSE06, a dielectric-dependent PBE0, r²SCAN and PBEsol, all at HSE06's static structure, with no spin–orbit coupling. Even in the hybrids, a small isotropic part can be off by tens of per cent or more for that reason, as each record's tests on radicals show. Each cell has one k-point. For the same spin density a coupling goes as 1/S. Against measured couplings, HSE06's median error in size was 7% for nuclei other than transition-metal guests' own, which passed our check, and 39% for those, which missed it: d³ and d⁵ ions were too small, and the d⁷ and d⁸ ions of Co, Ni and Cu too large."], "members": [{"member": "Al_Ga, S = 3/2", "note": "on site 1 of Ga's 2 kinds (4 O at a mean 1.84 Å in the crystal) and site 2 of Ga's 2 kinds (6 O at a mean 2.00 Å in the crystal); another state is close", "HSE06": -26.8, "DD-PBE0": -26.7, "r²SCAN": -27.6, "PBEsol": -25.0}, {"member": "C_O, S = 1/2", "note": "on site 2 of Ga's 2 kinds (6 O at a mean 2.00 Å in the crystal) and site 2 of O's 3 kinds (4 Ga at a mean 2.01 Å in the crystal); never the lowest charge", "HSE06": 432.0, "DD-PBE0": 425.0, "r²SCAN": 450.0, "PBEsol": 537.0}, {"member": "Cl_O, S = 1", "note": "on site 1 of Ga's 2 kinds (4 O at a mean 1.84 Å in the crystal) and site 1 of O's 3 kinds (3 Ga at a mean 1.91 Å in the crystal)", "HSE06": -37.3, "DD-PBE0": -37.2, "r²SCAN": -38.4, "PBEsol": -33.6}, {"member": "F_O, S = 1", "note": "on site 1 of Ga's 2 kinds (4 O at a mean 1.84 Å in the crystal) and site 1 of O's 3 kinds (3 Ga at a mean 1.91 Å in the crystal)", "HSE06": -40.4, "DD-PBE0": -40.3, "r²SCAN": -41.5, "PBEsol": -36.9}, {"member": "Fe_Ga, S = 3", "note": "on site 1 of Ga's 2 kinds (4 O at a mean 1.84 Å in the crystal) and site 2 of Ga's 2 kinds (6 O at a mean 2.00 Å in the crystal)", "HSE06": -13.7, "DD-PBE0": -13.6, "r²SCAN": -14.0, "PBEsol": -12.5}, {"member": "H_i, S = 1", "note": "on site 1 of Ga's 2 kinds (4 O at a mean 1.84 Å in the crystal)", "HSE06": -39.4, "DD-PBE0": -39.2, "r²SCAN": -40.3, "PBEsol": -35.6}, {"member": "Hf_Ga, S = 1", "note": "on site 1 of Ga's 2 kinds (4 O at a mean 1.84 Å in the crystal) and site 2 of Ga's 2 kinds (6 O at a mean 2.00 Å in the crystal)", "HSE06": -41.7, "DD-PBE0": -41.5, "r²SCAN": -42.5, "PBEsol": -37.5}, {"member": "N_O, S = 1", "note": "on site 1 of Ga's 2 kinds (4 O at a mean 1.84 Å in the crystal) and site 1 of O's 3 kinds (3 Ga at a mean 1.91 Å in the crystal)", "HSE06": 74.9, "DD-PBE0": 73.7, "r²SCAN": 88.0, "PBEsol": 101.0}, {"member": "S_O, S = 1/2", "note": "on site 1 of Ga's 2 kinds (4 O at a mean 1.84 Å in the crystal) and site 1 of O's 3 kinds (3 Ga at a mean 1.91 Å in the crystal); never the lowest charge", "HSE06": -55.3, "DD-PBE0": -55.2, "r²SCAN": -68.9, "PBEsol": -53.2}, {"member": "Si_Ga, S = 1", "note": "on site 1 of Ga's 2 kinds (4 O at a mean 1.84 Å in the crystal) and site 1 of Ga's 2 kinds (4 O at a mean 1.84 Å in the crystal)", "HSE06": -41.2, "DD-PBE0": -41.1, "r²SCAN": -42.0, "PBEsol": -37.4}, {"member": "Sn_Ga, S = 1", "note": "on site 1 of Ga's 2 kinds (4 O at a mean 1.84 Å in the crystal) and site 2 of Ga's 2 kinds (6 O at a mean 2.00 Å in the crystal)", "HSE06": -41.5, "DD-PBE0": -41.3, "r²SCAN": -42.3, "PBEsol": -37.3}, {"member": "Ti_Ga, S = 1", "note": "on site 1 of Ga's 2 kinds (4 O at a mean 1.84 Å in the crystal) and site 2 of Ga's 2 kinds (6 O at a mean 2.00 Å in the crystal)", "HSE06": -40.4, "DD-PBE0": -40.2, "r²SCAN": -41.4, "PBEsol": -36.9}, {"member": "Zr_Ga, S = 1", "note": "on site 1 of Ga's 2 kinds (4 O at a mean 1.84 Å in the crystal) and site 2 of Ga's 2 kinds (6 O at a mean 2.00 Å in the crystal); a small coupling of Zr is rough", "HSE06": -41.6, "DD-PBE0": -41.5, "r²SCAN": -42.5, "PBEsol": -37.4}, {"member": "v_O, S = 1/2", "note": "on site 1 of Ga's 2 kinds (4 O at a mean 1.84 Å in the crystal) and site 1 of O's 3 kinds (3 Ga at a mean 1.91 Å in the crystal)", "HSE06": -78.7, "DD-PBE0": -78.4, "r²SCAN": -79.6, "PBEsol": -68.5}], "agreement": {"margin": 1.0, "all methods": {"on_each_member's_sign": {"agree": 14, "disagree": 0}, "on_each_pair's_order": {"agree": 74, "disagree": 0, "too_close_to_tell": 17}}, "DD-PBE0 against HSE06": {"on_each_member's_sign": {"agree": 14, "disagree": 0}, "on_each_pair's_order": {"agree": 79, "disagree": 0, "too_close_to_tell": 12}, "mean_difference": -0.457, "mean_absolute_difference_as_percent_of_the_mean_size": 1.0, "mean_absolute_difference_in_changes_between_members_as_percent_of_their_mean_size": 1.3}, "r²SCAN against HSE06": {"on_each_member's_sign": {"agree": 14, "disagree": 0}, "on_each_pair's_order": {"agree": 76, "disagree": 0, "too_close_to_tell": 15}, "mean_difference": 0.579, "mean_absolute_difference_as_percent_of_the_mean_size": 5.4, "mean_absolute_difference_in_changes_between_members_as_percent_of_their_mean_size": 6.8}, "PBEsol against HSE06": {"on_each_member's_sign": {"agree": 14, "disagree": 0}, "on_each_pair's_order": {"agree": 74, "disagree": 0, "too_close_to_tell": 17}, "mean_difference": 12.7, "mean_absolute_difference_as_percent_of_the_mean_size": 17.6, "mean_absolute_difference_in_changes_between_members_as_percent_of_their_mean_size": 20.1}}}, {"quantity": "the principal hyperfine coupling of ¹⁷O, for the shell and along the axis where it's largest in HSE06, in MHz", "methods_and_checks": ["These are calculated by DFT in VASP, in HSE06, a dielectric-dependent PBE0, r²SCAN and PBEsol, all at HSE06's static structure, with no spin–orbit coupling. Even in the hybrids, a small isotropic part can be off by tens of per cent or more for that reason, as each record's tests on radicals show. Each cell has one k-point. For the same spin density a coupling goes as 1/S. Against measured couplings, HSE06's median error in size was 7% for nuclei other than transition-metal guests' own, which passed our check, and 39% for those, which missed it: d³ and d⁵ ions were too small, and the d⁷ and d⁸ ions of Co, Ni and Cu too large."], "members": [{"member": "Al_Ga, S = 3/2", "note": "on site 1 of Ga's 2 kinds (4 O at a mean 1.84 Å in the crystal) and site 2 of Ga's 2 kinds (6 O at a mean 2.00 Å in the crystal); another state is close", "HSE06": -105.0, "DD-PBE0": -106.0, "r²SCAN": -118.0, "PBEsol": -75.6}, {"member": "C_O, S = 1/2", "note": "on site 2 of Ga's 2 kinds (6 O at a mean 2.00 Å in the crystal) and site 2 of O's 3 kinds (4 Ga at a mean 2.01 Å in the crystal); never the lowest charge", "HSE06": -55.5, "DD-PBE0": -55.7, "r²SCAN": -63.7, "PBEsol": -48.1}, {"member": "Cl_O, S = 1", "note": "on site 1 of Ga's 2 kinds (4 O at a mean 1.84 Å in the crystal) and site 1 of O's 3 kinds (3 Ga at a mean 1.91 Å in the crystal)", "HSE06": -152.0, "DD-PBE0": -154.0, "r²SCAN": -161.0, "PBEsol": -109.0}, {"member": "F_O, S = 1", "note": "on site 1 of Ga's 2 kinds (4 O at a mean 1.84 Å in the crystal) and site 1 of O's 3 kinds (3 Ga at a mean 1.91 Å in the crystal)", "HSE06": -156.0, "DD-PBE0": -158.0, "r²SCAN": -166.0, "PBEsol": -112.0}, {"member": "Fe_Ga, S = 3", "note": "on site 1 of Ga's 2 kinds (4 O at a mean 1.84 Å in the crystal) and site 2 of Ga's 2 kinds (6 O at a mean 2.00 Å in the crystal)", "HSE06": -52.2, "DD-PBE0": -52.9, "r²SCAN": -55.9, "PBEsol": -37.2}, {"member": "H_i, S = 1", "note": "on site 1 of Ga's 2 kinds (4 O at a mean 1.84 Å in the crystal)", "HSE06": -154.0, "DD-PBE0": -156.0, "r²SCAN": -164.0, "PBEsol": -111.0}, {"member": "Hf_Ga, S = 1", "note": "on site 1 of Ga's 2 kinds (4 O at a mean 1.84 Å in the crystal) and site 2 of Ga's 2 kinds (6 O at a mean 2.00 Å in the crystal)", "HSE06": -158.0, "DD-PBE0": -160.0, "r²SCAN": -175.0, "PBEsol": -108.0}, {"member": "N_O, S = 1", "note": "on site 1 of Ga's 2 kinds (4 O at a mean 1.84 Å in the crystal) and site 1 of O's 3 kinds (3 Ga at a mean 1.91 Å in the crystal)", "HSE06": -52.6, "DD-PBE0": -53.0, "r²SCAN": -64.1, "PBEsol": -40.8}, {"member": "S_O, S = 1/2", "note": "on site 1 of Ga's 2 kinds (4 O at a mean 1.84 Å in the crystal) and site 1 of O's 3 kinds (3 Ga at a mean 1.91 Å in the crystal); never the lowest charge", "HSE06": -66.3, "DD-PBE0": -66.9, "r²SCAN": -71.1, "PBEsol": -53.8}, {"member": "Si_Ga, S = 1", "note": "on site 1 of Ga's 2 kinds (4 O at a mean 1.84 Å in the crystal) and site 1 of Ga's 2 kinds (4 O at a mean 1.84 Å in the crystal)", "HSE06": -159.0, "DD-PBE0": -161.0, "r²SCAN": -179.0, "PBEsol": -113.0}, {"member": "Sn_Ga, S = 1", "note": "on site 1 of Ga's 2 kinds (4 O at a mean 1.84 Å in the crystal) and site 2 of Ga's 2 kinds (6 O at a mean 2.00 Å in the crystal)", "HSE06": -156.0, "DD-PBE0": -159.0, "r²SCAN": -166.0, "PBEsol": -110.0}, {"member": "Ti_Ga, S = 1", "note": "on site 1 of Ga's 2 kinds (4 O at a mean 1.84 Å in the crystal) and site 2 of Ga's 2 kinds (6 O at a mean 2.00 Å in the crystal)", "HSE06": -156.0, "DD-PBE0": -158.0, "r²SCAN": -167.0, "PBEsol": -112.0}, {"member": "Zr_Ga, S = 1", "note": "on site 1 of Ga's 2 kinds (4 O at a mean 1.84 Å in the crystal) and site 2 of Ga's 2 kinds (6 O at a mean 2.00 Å in the crystal); a small coupling of Zr is rough", "HSE06": -159.0, "DD-PBE0": -160.0, "r²SCAN": -176.0, "PBEsol": -108.0}, {"member": "v_O, S = 1/2", "note": "on site 1 of Ga's 2 kinds (4 O at a mean 1.84 Å in the crystal) and site 1 of O's 3 kinds (3 Ga at a mean 1.91 Å in the crystal)", "HSE06": -308.0, "DD-PBE0": -313.0, "r²SCAN": -327.0, "PBEsol": -209.0}], "agreement": {"margin": 1.0, "all methods": {"on_each_member's_sign": {"agree": 14, "disagree": 0}, "on_each_pair's_order": {"agree": 67, "disagree": 8, "too_close_to_tell": 16}}, "DD-PBE0 against HSE06": {"on_each_member's_sign": {"agree": 14, "disagree": 0}, "on_each_pair's_order": {"agree": 82, "disagree": 0, "too_close_to_tell": 9}, "mean_difference": -1.71, "mean_absolute_difference_as_percent_of_the_mean_size": 1.3, "mean_absolute_difference_in_changes_between_members_as_percent_of_their_mean_size": 1.9}, "r²SCAN against HSE06": {"on_each_member's_sign": {"agree": 14, "disagree": 0}, "on_each_pair's_order": {"agree": 83, "disagree": 0, "too_close_to_tell": 8}, "mean_difference": -11.7, "mean_absolute_difference_as_percent_of_the_mean_size": 8.7, "mean_absolute_difference_in_changes_between_members_as_percent_of_their_mean_size": 8.3}, "PBEsol against HSE06": {"on_each_member's_sign": {"agree": 14, "disagree": 0}, "on_each_pair's_order": {"agree": 68, "disagree": 8, "too_close_to_tell": 15}, "mean_difference": 38.7, "mean_absolute_difference_as_percent_of_the_mean_size": 28.7, "mean_absolute_difference_in_changes_between_members_as_percent_of_their_mean_size": 35.7}}}]}